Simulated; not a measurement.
{"property": "ideal tensile strength", "host": "Mo2C", "host_structure": "ζ-Fe2N-type", "load": "tension along [0 1 0]", "series": ["Ideal strengths of ζ-Fe2N-type Mo2C", "The ideal strength of ζ-Fe2N-type crystals in tension along [0 1 0]"], "definition": "The crystal is stretched along [0 1 0], which is z, with its atoms and the other five stresses relaxed. The x axis is along [1 0 0]. The ideal strength is the first peak of the true stress against the engineering strain, along a path that keeps the cell's periodicity and the symmetry that the load leaves. It is an upper bound for a crystal with no defects, and real ones usually fail far below it.", "method": "r²SCAN, PBEsol and RPBE each relaxed the crystal and followed its own path, in VASP 6.6.1 (a patched build), in a cell of 12 atoms with 648 k-points and Methfessel–Paxton smearing of 0.2 eV. All values are from plane waves to 600 eV and the PAW datasets Mo_sv_GW and C_GW_new. Stresses were corrected for the basis's Pulay stress. An optimiser of ours relaxed whatever the load's symmetry leaves free, until what was left should change the stress by about 1% or 0.02 GPa, though a point, even the peak, can be some 6% high where the crystal is about to give way. The highest point was then nudged, within that symmetry, and relaxed again more tightly. A fall of under 2% or 0.12 GPa isn't counted as a peak. The peak is the highest calculated point, so its strain can be off by half a step, and its stress can be about 2% low. The runs had no spin, and at the highest stress a start from parallel moments found no lower state. r²SCAN's path was tested near its highest stress, and further back if it was unstable there. The test took the phonons by finite displacements (Phonopy), at the 2 wavevectors of a supercell of 24 atoms with 128 k-points, and long waves in every direction from the elastic constants under that stress. It misses instabilities at other wavevectors, and any that has healed by that strain. Wavevectors are in the conventional cell's reciprocal vectors. A long wave's stiffness isn't given where a phonon at Γ is imaginary. There is no spin–orbit coupling, zero-point motion or temperature.", "known_errors": "On the cases calculated so far, the main method missed its check against published measurements, most of them taken from abstracts or at second hand: the limit in tension should be at least the strength of the best whiskers, nanowires and sheets, and was 2.4 times that at the median of 31 axes. But it was over 10% below in 5, mostly fcc metals along [1 1 0], whose measurements are themselves doubtful. Over all, the order was right in 84% of the pairs whose measurements differ by over 30%. In a sample of cases, a finer k-mesh with less smearing moved most peaks by under 1%, but several metals' by up to 7%. Where a curve pauses, the mesh can also decide whether that pause counts as the first peak, and so change the value severalfold. Single points in a second code, our DFT code, on the same structures gave most peak stresses within 2%, and all over 1 GPa within 6%. A metal's first slope is less certain than its peak. ", "doubts": ["Some of these results are doubtful; see the notes after them."], "peak_stress_GPa": {"r2SCAN": 35.5, "PBEsol": 38.4, "RPBE": 32.6}, "agreement": "The methods span 5.8 GPa, or 16% of their mean size.", "strain_at_the_peak_percent": {"r2SCAN": 17.5, "PBEsol": 37.5, "RPBE": 17.5}, "how_the_path_ends": {"r2SCAN, PBEsol and RPBE": "The stress passes through a smooth peak."}, "earlier_instability": "In r²SCAN the path becomes unstable at about 11.8% strain and 31.7 GPa, which is 89% of its highest stress, by a soft phonon at Γ. Beyond that the crystal would leave this path. It may fail there, or turn into a less symmetric form that carries more, which wasn't followed.", "peak_stress_over_modulus_under_this_load_r2SCAN": 0.092, "unstrained_crystal": {"space_group": "Pbcn (60)", "conventional_cell_to_which_the_indices_refer": {"r2SCAN": {"a_ang": 4.722, "b_ang": 6.053, "c_ang": 5.211}, "PBEsol": {"a_ang": 4.707, "b_ang": 6.009, "c_ang": 5.179}, "RPBE": {"a_ang": 4.763, "b_ang": 6.086, "c_ang": 5.245}}, "modulus_under_this_load_from_the_elastic_constants_r2SCAN_GPa": 386, "the_same_from_a_parabola_through_the_path's_first_three_points_r2SCAN_GPa": 393, "structure_r2SCAN": {"cell_ang": [[4.722, 0.0, 0.0], [0.0, 0.0, 6.053], [0.0, -5.211, 0.0]], "atoms_ang": ["Mo 1.158 -0.414 0.738", "Mo 1.204 -3.020 2.289", "Mo 3.565 -2.192 0.738", "Mo 3.519 -4.797 2.289", "Mo 3.565 -4.797 5.315", "Mo 3.519 -2.192 3.764", "Mo 1.158 -3.020 5.315", "Mo 1.204 -0.414 3.764", "C 0.000 -1.303 2.286", "C 2.361 -3.908 0.741", "C 0.000 -3.908 3.767", "C 2.361 -1.303 5.312"]}}, "path_r2SCAN": {"columns": ["strain_percent", "stress_GPa", "energy_meV_per_atom", "volume_change_percent", "strain_along_x_percent", "strain_along_y_percent", "the_Mo–C_bond_that_stretches_most_ang"], "rows": ["0.0 | 0.0 | 0.0 | 0.0 | 0.0 | 0.0 | 2.104", "1.0 | 3.82 | 1.5 | 0.5 | -0.4 | -0.2 | 2.11", "2.5 | 9.16 | 8.9 | 1.1 | -0.9 | -0.4 | 2.119", "5.0 | 17.1 | 34.0 | 2.3 | -1.8 | -0.8 | 2.137", "7.5 | 23.6 | 72.2 | 3.5 | -2.5 | -1.2 | 2.155", "10.0 | 28.8 | 120.9 | 4.7 | -3.2 | -1.7 | 2.176", "12.5 | 32.7 | 177.5 | 5.8 | -3.9 | -2.1 | 2.198", "15.0 | 35.2 | 239.2 | 6.9 | -4.6 | -2.6 | 2.222", "17.5 | 35.5 | 302.5 | 7.6 | -5.4 | -3.1 | 2.245", "20.0 | 34.8 | 364.4 | 8.3 | -6.1 | -3.8 | 2.27"]}, "tests_of_stability_r2SCAN": {"columns": ["strain_percent", "lowest_phonon", "stiffness_of_the_softest_long_wave_GPa"], "rows": ["10.0 | 1.72 THz at Γ | 89.3", "12.5 | 1.02i THz at Γ | –", "15.0 | 1.45i THz at Γ | –"]}, "path_PBEsol_strain_percent_and_stress_GPa": "0.0 -0.01; 1.0 3.94; 2.5 9.5; 5.0 17.7; 7.5 24.5; 10.0 30.0; 12.5 34.0; 15.0 36.2; 17.5 36.7; 20.0 36.4; 22.5 36.6; 25.0 36.8; 27.5 36.5; 30.0 36.5; 32.5 37.0; 35.0 37.9; 37.5 38.4; 40.0 38.3; 42.5 37.5", "path_RPBE_strain_percent_and_stress_GPa": "0.0 -0.01; 1.0 3.56; 2.5 8.58; 5.0 15.9; 7.5 22.0; 10.0 26.8; 12.5 30.3; 15.0 32.2; 17.5 32.6; 20.0 32.3; 22.5 32.3; 25.0 32.3; 27.5 31.8", "at_the_highest_stress_r2SCAN": {"space_group": "Pbcn (60)", "stresses_xx_yy_zz_yz_xz_xy_GPa_tension_positive": [0.04, 0.09, 35.5, 0.0, 0.0, 0.0], "bonds_in_the_cell_with_their_lengths_unstrained_and_here_ang": ["8 Mo–C: 2.10 to 2.25", "8 Mo–C: 2.13 to 2.27", "8 Mo–C: 2.10 to 2.02"], "structure": {"cell_ang": [[4.466, 0.0, 0.0], [0.0, 0.0, 7.112], [0.0, -5.048, 0.0]], "atoms_ang": ["Mo 1.133 -0.433 0.860", "Mo 1.101 -2.957 2.696", "Mo 3.334 -2.091 0.860", "Mo 3.366 -4.615 2.696", "Mo 3.334 -4.615 6.252", "Mo 3.366 -2.091 4.416", "Mo 1.133 -2.957 6.252", "Mo 1.101 -0.433 4.416", "C 0.000 -1.262 2.643", "C 2.233 -3.786 0.913", "C 0.000 -3.786 4.469", "C 2.233 -1.262 6.199"]}}, "notes_on_the_results": {"doubts": ["The functionals peak at very different strains, so they may not fail in the same way."]}, "run_times": ["r²SCAN relaxation of the crystal, in VASP (12 atoms): 1,795 s on 32 vCPUs (AMD EPYC).", "r²SCAN relaxations along the path, in VASP, 2 runs (12 atoms): 1,127 to 1,241 s each on 32 vCPUs (AMD EPYC, Intel Xeon).", "r²SCAN single point at the peak, and a trial of moments, in VASP (12 atoms): 1,187 s on 32 vCPUs (AMD EPYC).", "r²SCAN phonons and stiffness of the unstrained crystal, in VASP (24 atoms): 9,174 s on 32 vCPUs (AMD EPYC).", "r²SCAN phonons and stiffness of the strained crystal, in VASP, 3 runs (24 atoms): 7,226 to 8,382 s each on 32 vCPUs (AMD EPYC, Intel Xeon).", "PBEsol relaxation of the crystal, in VASP (12 atoms): 360 s on 32 vCPUs (AMD EPYC).", "PBEsol relaxations along the path, in VASP, 2 runs (12 atoms): 1,250 to 1,284 s each on 32 vCPUs (AMD EPYC).", "RPBE relaxation of the crystal, in VASP (12 atoms): 312 s on 32 vCPUs (AMD EPYC).", "RPBE relaxations along the path, in VASP, 2 runs (12 atoms): 547 to 1,216 s each on 32 vCPUs (AMD EPYC)."]}